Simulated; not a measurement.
{"property": "wetting of a surface by a metal: the energies of its first pseudomorphic layers", "metal": "Ru", "substrate": "TiN(111), with a full layer of O in the places of the next N", "series": ["Whole layers on TiN(111), with a full layer of O in the places of the next N, by the metal", "Whole layers of Ru, by the substrate"], "slab": "The slab was cut from the bulk crystal, with 7 atomic layers, of which 4 are Ti. The lowest 3 are held at the bulk's places. A held layer of O covers its back. Its cell has 9 atoms. The full, ordered layer is an idealised ending.", "method": "Plane-wave PAW DFT in our DFT code, with a dipole correction, a 16×16 k-mesh and 0.15 eV of Gaussian smearing, from which the energies are extrapolated to none. r²SCAN+rVV10 (cutoff 570 eV) chose the structures. PBEsol (510 eV), rev-vdW-DF2 (510 eV) and RPBE (510 eV) relaxed those again wherever they give a value, with no wider search. All are on r²SCAN+rVV10's lattice. r²SCAN+rVV10 in VASP (600 eV) gives single points on r²SCAN+rVV10's structures, for which two starts of the spins were tried. In our DFT code each final energy had a search for lower electronic states with collinear spins, which doesn't try every magnetic order. There is no spin–orbit, zero-point or thermal term, and no vibrations were calculated. The free atom is in each method's lowest state, which needn't be the real atom's.", "search": "Each layer has one atom in the face's smallest cell. It was relaxed from several symmetric places on each of the lowest stacks so far. Each method then relaxed the best again from a shifted start with no symmetry, while the other places may be saddles. The face's smallest cell allows nothing with a longer period, such as a slightly denser or looser layer, a dislocation, a ripple, or an alloy or antiferromagnetic order within a layer, any of which could lie lower. The clean face is unreconstructed too, which favours wetting where the real one reconstructs.", "definitions": "A layer's energy is the best stack's with it less the best without it, for each atom, over the unstrained bulk metal. If the first is negative, a whole layer is lower than large islands on this bare surface, so the metal wets it in equilibrium. If it's positive, this pseudomorphic layer alone doesn't wet.", "known_errors": "This method missed our own mark against measurements. In r²SCAN+rVV10 the first layer's sign gave the observed growth in 29 of 35 pairs, and wrongly said 'wets' in 1 and 'does not wet' in 5, while guessing that metals alone are wetted gets 29. Most of the latter misses are cobalt's. Real growth needn't be in equilibrium, and no nitride or carbide was among those pairs. On twelve of their own faces, metals' layers, which should be zero, were within 0.04 eV of it (about 1% of their cohesive energies). The smallest cell can hold a layer that isn't stable. ", "layers'_energies_over_the_bulk_metal_eV": {"layer 1": {"r²SCAN+rVV10": 2.78, "PBEsol": 3.02, "rev-vdW-DF2": 2.77, "RPBE": 2.65}, "layer 2": {"r²SCAN+rVV10": -0.01, "PBEsol": -0.2, "rev-vdW-DF2": -0.22, "RPBE": -0.27}, "layer 3": {"r²SCAN+rVV10": 0.34, "PBEsol": 0.36, "rev-vdW-DF2": 0.29, "RPBE": 0.23}}, "agreement_on_the_sign": {"layer 1": "all 4 methods agree", "layer 2": "too close to tell, as a value is within 0.04 eV of zero", "layer 3": "all 4 methods agree"}, "first_layer's_change_of_the_surface_energy_J_per_m2": {"r²SCAN+rVV10": 5.77, "PBEsol": 6.26, "rev-vdW-DF2": 5.74, "RPBE": 5.5}, "first_layer's_binding_against_free_atoms_eV": {"r²SCAN+rVV10": 3.89, "PBEsol": 4.75, "rev-vdW-DF2": 4.39, "RPBE": 3.33, "r²SCAN+rVV10 in VASP": 3.89}, "free_atom's_unpaired_electrons": {"r²SCAN+rVV10": 4.0, "PBEsol": 4.0, "rev-vdW-DF2": 4.0, "RPBE": 4.0, "r²SCAN+rVV10 in VASP": 4.0}, "bulk_metal_cohesive_energy_eV": {"r²SCAN+rVV10": 6.67, "PBEsol": 7.77, "rev-vdW-DF2": 7.16, "RPBE": 5.98}, "in_r²SCAN+rVV10": {"surface_cell_ang": [[2.587, -1.494], [0.0, 2.987]], "bulk_metal": "hcp, with a = 2.697 Å and c = 4.253 Å", "principal_strains_of_the_layers_percent": {"against its own hcp (0001)": [10.8, 10.8]}, "clean_slab": {"work_function_eV": 5.64}, "with 1 layer": {"neighbours_beneath_from_the_first_layer_up": ["1 O at 2.15 Å, and straight above O at a depth of 2.15 Å"], "top_layer's_other_places_over_this_one_eV": {"3 O at 2.66 Å and 1 Ti at 3.10 Å, and straight above Ti at a depth of 3.10 Å": 0.36}, "bader_charges_from_the_first_layer_up_e": [0.22], "Hirshfeld_moments_from_the_first_layer_up_muB": [2.63], "top_layer's_d_band_centre_within_-10_to_8_eV_of_the_Fermi_level_eV": -0.94, "work_function_eV": 4.95, "atoms_ang": ["O 0.000 0.000 2.000", "Ti 1.725 0.000 2.950", "N 0.862 1.494 4.170", "Ti 0.000 0.000 5.389", "N 1.724 0.000 6.612", "Ti 0.862 1.493 7.831", "N 0.000 0.000 9.057", "Ti 1.724 0.000 10.252", "O 0.862 1.493 11.301", "Ru 0.861 1.493 13.447"]}, "with 2 layers": {"neighbours_beneath_from_the_first_layer_up": ["1 O at 2.09 Å, and straight above O at a depth of 2.09 Å", "3 Ru at 2.51 Å, and straight above N at a depth of 6.16 Å"], "bader_charges_from_the_first_layer_up_e": [0.28, -0.04], "Hirshfeld_moments_from_the_first_layer_up_muB": [0.0, 0.0], "top_layer's_d_band_centre_within_-10_to_8_eV_of_the_Fermi_level_eV": -1.53, "work_function_eV": 4.52, "atoms_ang": ["O 0.000 0.000 2.000", "Ti 1.725 0.000 2.950", "N 0.862 1.494 4.170", "Ti 0.000 0.000 5.389", "N 1.725 0.000 6.611", "Ti 0.862 1.494 7.840", "N 0.000 0.000 9.059", "Ti 1.725 0.000 10.240", "O 0.862 1.494 11.306", "Ru 0.863 1.494 13.396", "Ru 2.588 -1.493 15.216"]}, "with 3 layers": {"neighbours_beneath_from_the_first_layer_up": ["1 O at 2.07 Å, and straight above O at a depth of 2.07 Å", "3 Ru at 2.57 Å, and straight above N at a depth of 6.23 Å", "3 Ru at 2.55 Å, and straight above Ru at a depth of 3.79 Å"], "bader_charges_from_the_first_layer_up_e": [0.2, 0.14, -0.09], "Hirshfeld_moments_from_the_first_layer_up_muB": [0.0, 0.0, 0.0], "top_layer's_d_band_centre_within_-10_to_8_eV_of_the_Fermi_level_eV": -1.38, "work_function_eV": 4.61, "atoms_ang": ["O 0.000 0.000 2.000", "Ti 1.725 0.000 2.950", "N 0.862 1.494 4.170", "Ti 0.000 0.000 5.389", "N 1.724 0.000 6.612", "Ti 0.862 1.494 7.842", "N 0.000 0.000 9.059", "Ti 1.724 0.000 10.241", "O 0.862 1.494 11.311", "Ru 0.864 1.496 13.382", "Ru 2.589 -1.490 15.285", "Ru 3.452 -2.983 17.169"]}}, "run_times": ["r²SCAN+rVV10 relaxation of a clean slab in our DFT code (9 atoms): 68 s on 16 vCPUs (AMD EPYC).", "r²SCAN+rVV10 relaxation of whole layers, with the search for lower states, in our DFT code, 22 runs (10 to 12 atoms): 190 to 964 s each on 8 vCPUs (AMD EPYC).", "r²SCAN+rVV10 relaxation of whole layers from a shifted start, with no symmetry, in our DFT code, 3 runs (10 to 12 atoms): 65 to 71 s each on 8 vCPUs (AMD EPYC).", "PBEsol relaxation of a clean slab in our DFT code (9 atoms): 6 s on 16 vCPUs (AMD EPYC).", "PBEsol relaxation of whole layers, with the search for lower states, in our DFT code, 3 runs (10 to 12 atoms): 99 to 105 s each on 8 vCPUs (AMD EPYC).", "PBEsol relaxation of whole layers from a shifted start, with no symmetry, in our DFT code, 3 runs (10 to 12 atoms): 32 to 61 s each on 8 vCPUs (AMD EPYC).", "rev-vdW-DF2 relaxation of a clean slab in our DFT code (9 atoms): 8 s on 16 vCPUs (AMD EPYC).", "rev-vdW-DF2 relaxation of whole layers, with the search for lower states, in our DFT code, 3 runs (10 to 12 atoms): 85 to 108 s each on 8 vCPUs (AMD EPYC).", "rev-vdW-DF2 relaxation of whole layers from a shifted start, with no symmetry, in our DFT code, 3 runs (10 to 12 atoms): 40 to 71 s each on 8 vCPUs (AMD EPYC).", "RPBE relaxation of a clean slab in our DFT code (9 atoms): 7 s on 16 vCPUs (AMD EPYC).", "RPBE relaxation of whole layers, with the search for lower states, in our DFT code, 3 runs (10 to 12 atoms): 95 to 109 s each on 8 vCPUs (AMD EPYC).", "RPBE relaxation of whole layers from a shifted start, with no symmetry, in our DFT code, 3 runs (10 to 12 atoms): 30 to 61 s each on 8 vCPUs (AMD EPYC).", "r²SCAN+rVV10 single point of a clean slab, with the search for lower states, in our DFT code (9 atoms): 57 s on 16 vCPUs (AMD EPYC).", "r²SCAN+rVV10 states of a free atom in our DFT code (1 atoms): 60 s on 8 vCPUs (AMD EPYC).", "r²SCAN+rVV10 relaxation of a bulk metal in our DFT code (2 atoms): 21 s on 8 vCPUs (AMD EPYC).", "PBEsol single point of a clean slab, with the search for lower states, in our DFT code (9 atoms): 28 s on 16 vCPUs (AMD EPYC).", "PBEsol states of a free atom in our DFT code (1 atoms): 14 s on 8 vCPUs (AMD EPYC).", "PBEsol relaxation of a bulk metal in our DFT code (2 atoms): 10 s on 8 vCPUs (AMD EPYC).", "rev-vdW-DF2 single point of a clean slab, with the search for lower states, in our DFT code (9 atoms): 32 s on 16 vCPUs (AMD EPYC).", "rev-vdW-DF2 states of a free atom in our DFT code (1 atoms): 30 s on 8 vCPUs (AMD EPYC).", "rev-vdW-DF2 relaxation of a bulk metal in our DFT code (2 atoms): 11 s on 8 vCPUs (AMD EPYC).", "RPBE single point of a clean slab, with the search for lower states, in our DFT code (9 atoms): 29 s on 16 vCPUs (AMD EPYC).", "RPBE states of a free atom in our DFT code (1 atoms): 18 s on 8 vCPUs (AMD EPYC).", "RPBE relaxation of a bulk metal in our DFT code (2 atoms): 10 s on 8 vCPUs (AMD EPYC)."]}